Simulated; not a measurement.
{"formula": "Cs2NbSBr5", "space_group": "I4mm", "property": "orbital make-up of the electronic states", "method": {"name": "r²SCAN+rVV10, with Löwdin's projections of the states", "program": "our DFT code", "known_error": "In our tests on 61 crystals, our DFT code and VASP agreed within 0.05 eV on a centre and 1 point on a share nine times in ten, but another choice of orbitals often changes a share by 10 to 60% of itself, and typically moves a centre by 0.1 eV, or by 0.3 for an early metal's d and 0.7 for a metal's p."}, "notes": ["Our DFT code projects the states on free atoms' orbitals, made orthogonal by Löwdin's method, and our own script averages over energy, so counts and shares are approximate.", "A shell's centre is the mean energy of the middle 80% of its filled states, over all its element's atoms, and its marks are the means around their 10% and 90% points. Its count includes its share of the bonds, so a formally empty shell has one too.", "Energies are from the valence-band top, and states are counted down to −17 eV. A shell may have gaps between its marks, so its centre is a mean and needn't be a level. Weight in a distant band can pull a mark far out, and the centre too.", "The shares of the highest filled and the lowest empty state are means over any states that are degenerate with them. Those within 0.3 eV can differ, since a flatter band nearby can outweigh that state.", "The rest of the states lies in shells that aren't named, such as most elements' outer s, or in no orbital, as between the atoms. Most metals' empty p shells aren't projected on, so their neighbours' counts and shares take in part of that weight.", "The empty d shell of Cs isn't projected on, so the other atoms' shares take in part of that weight.", "These states are calculated without spin–orbit coupling, which would split Br 4p and Cs 5p.", "The remaining notes are on the crystal's structure and ground state.", "The gap of a halide in r²SCAN+rVV10 is typically 25 to 35% too narrow, by our tests."], "values": {"filled_shells": {"Cs 5p": {"electrons_per_atom": 6.0, "centre_eV": -6.81, "lower_mark_eV": -6.9, "upper_mark_eV": -6.5}, "Nb 4d": {"electrons_per_atom": 3.7, "centre_eV": null, "lower_mark_eV": null, "upper_mark_eV": -1.7}, "S 3p": {"electrons_per_atom": 4.4, "centre_eV": -1.57, "lower_mark_eV": -2.8, "upper_mark_eV": -0.5}, "Br 4p": {"electrons_per_atom": 5.4, "centre_eV": -1.7, "lower_mark_eV": -3.2, "upper_mark_eV": -0.4}}, "shares_within_0.3_eV_of_the_valence_band_top_percent": {"Br 4p": 89, "S 3p": 9, "Nb 4d": 1, "the rest": 1}, "shares_within_0.3_eV_of_the_conduction_band_bottom_percent": {"Nb 4d": 74, "Br 4p": 22, "the rest": 4}, "shares_of_the_highest_filled_state_percent": {"Br 4p": 91, "S 3p": 8, "Nb 4d": 1, "the rest": 1}, "shares_of_the_lowest_empty_state_percent": {"Nb 4d": 78, "Br 4p": 15, "the rest": 7}}, "structure": {"cell": {"a": 7.438, "c": 10.81}, "sites": [["Cs", "4b", 0, 0.5, 0], ["Nb", "2a", 0, 0, 0.2253], ["S", "2a", 0, 0, 0.023], ["Br", "2a", 0, 0, 0.4844], ["Br", "8c", 0.2436, 0.2436, 0.2514]], "relaxed_in": "r²SCAN+rVV10", "starting_structure": "a guess, made by putting other elements into another crystal's structure, and relaxing or resizing it with learned potentials"}, "ground_state": {"method": "r²SCAN+rVV10", "program": "our DFT code", "energy_above_hull_meV_per_atom": 0, "magnetic_order": "none"}, "notes_on_the_results": {"notes": ["Part of Nb 4d lies far down, among the s bands, which pull its lower mark down to −8.7 eV, and can pull its centre too, which comes out at −2.98 eV, so neither is given as a value.", "The highest energy at which Cs 5p holds most of the states is −6.66 eV, and the next band begins 2.65 eV above that."]}, "run_times": {"this_property": ["Our DFT code, r²SCAN+rVV10 single point with density of states (9 atoms, 5×5×5 k-mesh, 10×10×10 k-mesh for the density of states): 19 s on 16 vCPUs (AMD EPYC)."]}}